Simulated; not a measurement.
{"material": "Pmn2₁ AgCd₂GaS₄(110) on Pnma Zr₃N₄(100)", "family": "junctions of semiconductors and insulators", "design": {"substrate": "Zr3N4", "film": "AgCd2GaS4", "fit": 1}, "method": "One abrupt interface between two stoichiometric slabs in vacuum, at 0 K, with the film strained to the substrate. Indices are on the axes of each space group's standard setting. Each crystal was relaxed beforehand in r²SCAN+rVV10 in VASP. The learned potential PET-MAD ranked its faces and endings, and with D3 chose the arrangement, and but for magnetic metals and some other magnets set the film's thinning and inner displacements and each slab's far face, which DFT holds as they are. r²SCAN+rVV10 in our DFT code (PAW, 480 eV, dipole correction) relaxed up to 6 Å on each side of the interface, and the same atoms of each slab alone, for up to three pairs of endings. The values are those of the pair with the highest work of separation less the cost of its two cuts, which is the potential's less what the bare slabs gain in DFT. Band edges are those of the unstrained bulk crystals in HSE06, plus any spin–orbit shift from r²SCAN in VASP, lined up by the atoms' potentials in each slab's middle, and followed to the interface along any field there.", "check_against_measurements": {"summary": "The valence offsets were compared with published measurements on 103 pairs, whatever face was measured, and the conduction offsets on 40, many of them derived from measured gaps. They were 0.91 and 0.93 eV off (root mean square). Half of the valence offsets were within 0.38 eV, but 19 missed by over 1 eV, and the worst by 3.9 eV. Sorted afterwards, those with a face that is said to be made neutral by a partly filled plane, or with a warning of a field, did no better than predicting no change, and those with a gap of over 6 eV were about 1.2 eV off. The work and the dipole are unchecked. About a fifth of the library was added after this comparison: most of its magnets, ordered alloys and semimetals, every crystal of over 24 atoms, and those with Pr, Nd or a noble gas.", "properties": {"valence offset": {"bar": "missed, with a mean error in a change of 0.92 eV, against a bar of 0.35 and 1.76 for predicting no change", "least_change_taken_as_resolved": "0.95 eV"}, "conduction offset": {"bar": "missed, with a mean error in a change of 0.70 eV, against a bar of 0.35 and 1.42 for predicting no change", "least_change_taken_as_resolved": "0.95 eV"}}}, "warnings": ["Only those faces of Zr₃N₄ that have small cells were tried, so it may have one of lower energy.", "Nothing tests how far the two crystals would react in time, or whether this interface could be grown. Other faces, endings or oxygen contents can give very different values."], "caution": "Some of these results are doubtful; see the notes after them.", "substrate": {"formula": "Zr3N4", "space_group": "Pnma", "lattice_lengths_A": [9.764, 3.279, 10.813], "face": "(100)", "cells_in_the_ending": 1, "outer_planes_before_relaxing": "ZrN, N at 0.9 Å, ZrN at 1.3 Å, Zr at 1.6 Å (the cut goes through a plane of ZrN₂, and leaves it partly filled, with ZrN)", "on_the_relaxed_bare_face": "each element's outermost atom lies at a depth of 0.0 Å for N and 0.3 Å for Zr", "hse06_gap_eV": 1.95, "r2scan_rvv10_gap_without_spin_orbit_coupling_eV": 1.4, "spin_orbit_coupling_included": true, "bare_ionisation_energy_eV": 5.26, "bare_electron_affinity_eV": 3.31}, "film": {"formula": "AgCd2GaS4", "space_group": "Pmn2_1", "lattice_lengths_A": [8.135, 6.902, 6.609], "face": "(110)", "cells_in_the_ending": 1, "outer_planes_before_relaxing": "AgS, CdS at 0.5 Å, CdS at 1.3 Å, GaS at 1.8 Å", "on_the_relaxed_bare_face": "each element's outermost atom lies at a depth of 0.0 Å for S, 0.6 Å for Ag, 1.0 Å for Cd and 1.7 Å for Ga", "note": "The lattice lengths are the unstrained crystal's, and the bare levels the strained film's.", "hse06_gap_eV": 2.23, "r2scan_rvv10_gap_without_spin_orbit_coupling_eV": 1.56, "spin_orbit_coupling_included": true, "bare_ionisation_energy_eV": 6.53, "bare_electron_affinity_eV": 4.31}, "fit": "1 cell of AgCd₂GaS₄(110) on 2 of Zr₃N₄(100), with [001] along [010], in 70.9 Å² and 220 atoms; the film is strained by +1.4% and −0.8% in the plane and −0.4% along its normal", "values": {"valence_offset_eV": -0.31, "conduction_offset_eV": -0.04, "work_of_separation_J_per_m2": 1.04, "shortest_distance_across_A": 2.08, "interface_dipole_eV": 0.95, "alignment": "between types I and II, as the two conduction edges are nearly level"}, "standard_errors": {"work_of_separation_J_per_m2": 0.03, "valence_offset_eV": 0.06, "conduction_offset_eV": 0.06, "interface_dipole_eV": 0.02, "shortest_distance_across_A": 0.03}, "definitions": {"valence_offset_eV": "The film's valence edge less the substrate's.", "conduction_offset_eV": "The film's conduction edge less the substrate's.", "work_of_separation_J_per_m2": "The energy to part the interface into two relaxed slabs, with the film still strained.", "shortest_distance_across_A": "The shortest distance between an atom of the substrate and one of the film.", "interface_dipole_eV": "How far joining raises the film's levels against the substrate's, from where a common vacuum level puts them.", "standard_errors": "Rough allowances for tied endings, a field in a slab, charge in r²SCAN's bands or a semimetal's gap on the k-mesh. They aren't statistical, and leave out the method's own error."}, "search": ["the learned potential PET-MAD, with D3's dispersion, relaxed 48 placings of 3 pairs of endings, and has a work of separation of 1.12 J/m² for this one", "Zr₃N₄ ends, before relaxing and in one cell of its face, in ZrN, N at 0.9 Å, ZrN at 1.3 Å, Zr at 1.6 Å (the cut goes through a plane of ZrN₂, and leaves it partly filled, with ZrN)", "AgCd₂GaS₄ ends, before relaxing and in one cell of its face, in AgS, CdS at 0.5 Å, CdS at 1.3 Å, GaS at 1.8 Å"], "other_endings": ["in the same DFT with Zr₃N₄ ending in N, Zr at 0.7 Å, ZrN at 1.1 Å, N at 1.5 Å (the cut goes through a plane of N₂, and leaves it partly filled, with N), which ranks 0.02 J/m² behind: valence offset −0.19 eV, conduction offset +0.08 eV, dipole +0.92 eV and work of separation 1.11 J/m², with a bare ionisation energy of 5.43 eV for Zr₃N₄ and Cd–N nearest across (its joined cell's furthest atom, of Cd, moved 1.45 Å; less sure, for states deep in a bare slab's gap and a rearranged joined cell)", "in the same DFT with Zr₃N₄ ending in ZrN, N at 1.2 Å, ZrN at 1.6 Å, Zr at 1.9 Å (the cut goes through a plane of ZrN₂, and leaves it partly filled, with ZrN), which ranks 0.19 J/m² behind: valence offset −0.38 eV, conduction offset −0.11 eV, dipole +0.38 eV and work of separation 0.83 J/m², with a bare ionisation energy of 5.78 eV for Zr₃N₄ and Cd–N nearest across (its joined cell's furthest atom, of Zr, moved 0.83 Å)", "another pair of endings ties with the first, in this ranking or in the potential's alone, so its values could have come first"], "bonding": "shortest distance across 2.08 Å (Cd–N, the film's atom first); contacts within 1.17 times their covalent radii and 0.7 Å of both atoms' shortest: Cd–N 2.8 per nm² at 2.08–2.24 Å, S–Zr 5.6 per nm² at 2.68–3.21 Å, Ag–Zr 1.4 per nm² at 3.51 Å", "structure": {"cell_A": [[6.559, 0.0, 0.0], [0.0, 10.813, 0.0], [0.0, 0.0, 64.0]], "symbols": "N Zr N Zr N Zr N N Zr N Zr N Zr N N Zr N Zr N Zr N N Zr N Zr N Zr N N Zr N Zr N Zr N N Zr N Zr N Zr N N Zr N Zr N Zr N N Zr N Zr N Zr N N Zr N Zr N Zr N N Zr N Zr N Zr N N Zr N Zr N Zr N N Zr N Zr N Zr N N Zr N Zr N Zr N N Zr N Zr N Zr N N Zr N Zr N Zr N N Zr N Zr N Zr N N Zr N Zr N Zr N N Zr N Zr N Zr N N Zr N Zr N Zr N N Zr N Zr N Zr N Ag S Cd S Cd S Ga S S Ga S Cd S Cd S Ag Ag S Cd S Cd S Ga S S Ga S Cd S Cd S Ag Ag S Cd S Cd S Ga S S Ga S Cd S Cd S Ag Ag S Cd S Cd S Ga S S Ga S Cd S Cd S Ag Ag S Cd S Cd S Ga S S Ga S Cd S Cd S Ag", "substrate_atoms": 140, "positions_from_the_learned_potential_A": [[0.82, 2.45, 6.92], [2.46, 3.73, 7.19], [0.82, 5.27, 7.9], [2.45, 0.95, 8.13], [0.81, 10.53, 8.14], [2.46, 6.61, 8.77], [2.46, 3.0, 9.17], [0.82, 7.79, 9.35], [0.82, 4.03, 9.99], [2.45, 0.34, 10.22], [0.81, 9.83, 10.09], [2.46, 5.62, 10.61], [0.82, 7.1, 11.55], [2.46, 8.49, 11.58], [0.82, 3.07, 11.83], [2.46, 1.53, 11.93], [0.82, 0.2, 12.75], [2.46, 4.4, 13.1], [0.82, 5.71, 13.15], [2.46, 9.47, 13.48], [2.46, 2.44, 14.1], [0.82, 8.37, 14.2], [0.82, 1.35, 14.83], [2.46, 5.1, 15.16], [0.82, 6.42, 15.2], [2.46, 10.62, 15.55], [0.82, 9.22, 16.41], [2.46, 7.73, 16.46], [0.82, 2.32, 16.72], [2.46, 3.81, 16.77], [0.82, 5.21, 17.63], [2.46, 1.01, 17.99], [0.82, 10.51, 18.03], [2.46, 6.75, 18.36], [2.46, 2.96, 18.98], [0.82, 7.85, 19.08], [0.82, 4.06, 19.71], [2.46, 0.3, 20.04], [0.82, 9.8, 20.08], [2.46, 5.6, 20.43], [0.82, 7.0, 21.29], [2.46, 8.49, 21.35], [0.82, 3.09, 21.6], [2.46, 1.6, 21.66], [0.82, 0.2, 22.51], [2.46, 4.4, 22.87], [0.82, 5.71, 22.91], [2.46, 9.47, 23.24], [2.46, 2.44, 23.87], [0.82, 8.37, 23.96], [0.82, 1.35, 24.59], [2.46, 5.1, 24.92], [0.82, 6.42, 24.96], [2.46, 10.62, 25.32], [0.82, 9.25, 26.13], [2.47, 7.74, 26.21], [0.83, 2.32, 26.49], [2.46, 3.75, 26.54], [0.84, 5.18, 27.46], [2.41, 1.02, 27.92], [0.79, 10.5, 27.78], [2.49, 6.77, 28.09], [2.46, 3.01, 28.75], [0.87, 7.82, 28.87], [0.82, 4.13, 29.42], [2.35, 0.29, 29.96], [0.74, 9.79, 29.79], [2.51, 5.65, 30.09], [1.0, 7.03, 30.98], [2.55, 8.35, 31.16], [4.1, 2.45, 6.92], [5.74, 3.73, 7.19], [4.1, 5.27, 7.9], [5.73, 0.95, 8.13], [4.09, 10.53, 8.14], [5.74, 6.61, 8.77], [5.74, 3.0, 9.17], [4.1, 7.79, 9.35], [4.1, 4.03, 9.99], [5.73, 0.34, 10.22], [4.09, 9.83, 10.09], [5.74, 5.62, 10.61], [4.1, 7.1, 11.55], [5.74, 8.49, 11.58], [4.1, 3.07, 11.83], [5.74, 1.53, 11.93], [4.1, 0.2, 12.75], [5.74, 4.4, 13.1], [4.1, 5.71, 13.15], [5.74, 9.47, 13.48], [5.74, 2.44, 14.1], [4.1, 8.37, 14.2], [4.1, 1.35, 14.83], [5.74, 5.1, 15.16], [4.1, 6.42, 15.2], [5.74, 10.62, 15.55], [4.1, 9.22, 16.41], [5.74, 7.73, 16.46], [4.1, 2.32, 16.72], [5.74, 3.81, 16.77], [4.1, 5.21, 17.63], [5.74, 1.01, 17.99], [4.1, 10.51, 18.03], [5.74, 6.75, 18.36], [5.74, 2.96, 18.98], [4.1, 7.85, 19.08], [4.1, 4.06, 19.71], [5.74, 0.3, 20.04], [4.1, 9.8, 20.08], [5.74, 5.6, 20.43], [4.1, 7.0, 21.29], [5.74, 8.49, 21.35], [4.1, 3.09, 21.6], [5.74, 1.6, 21.66], [4.1, 0.2, 22.51], [5.74, 4.4, 22.87], [4.1, 5.71, 22.91], [5.74, 9.47, 23.24], [5.74, 2.44, 23.87], [4.1, 8.37, 23.96], [4.1, 1.35, 24.59], [5.74, 5.1, 24.92], [4.1, 6.42, 24.96], [5.74, 10.62, 25.32], [4.1, 9.25, 26.15], [5.74, 7.74, 26.22], [4.1, 2.32, 26.5], [5.76, 3.74, 26.54], [4.11, 5.16, 27.45], [5.69, 0.98, 27.91], [4.01, 10.49, 27.85], [5.8, 6.77, 28.11], [5.76, 3.0, 28.74], [4.14, 7.83, 28.88], [4.12, 4.18, 29.3], [5.71, 0.24, 29.83], [4.06, 9.85, 29.92], [5.74, 5.61, 30.07], [4.16, 6.98, 30.9], [5.79, 8.43, 31.04], [2.22, 9.46, 56.5], [4.51, 8.79, 57.08], [5.44, 0.02, 56.13], [1.14, 0.86, 56.64], [2.15, 5.38, 55.23], [4.51, 5.34, 55.87], [5.16, 7.46, 55.39], [0.92, 7.51, 55.4], [4.16, 1.51, 54.56], [1.89, 1.41, 54.62], [1.14, 3.5, 54.0], [5.18, 3.75, 54.04], [4.47, 8.28, 53.35], [1.93, 8.47, 53.26], [1.15, 0.02, 52.94], [5.17, 10.7, 52.86], [1.92, 4.57, 51.83], [4.46, 4.44, 51.71], [5.23, 6.83, 51.41], [1.21, 6.98, 51.32], [1.95, 0.73, 50.65], [4.49, 0.87, 50.56], [5.22, 2.99, 50.11], [0.93, 2.97, 50.11], [4.21, 7.79, 49.32], [1.94, 7.77, 49.31], [1.21, 9.89, 48.87], [5.23, 10.03, 48.77], [4.49, 3.79, 48.1], [1.96, 3.94, 48.01], [1.18, 6.33, 47.72], [5.2, 6.19, 47.58], [1.92, 0.04, 46.59], [4.46, 10.73, 46.47], [5.23, 2.3, 46.17], [1.21, 2.45, 46.08], [1.95, 7.02, 45.41], [4.49, 7.16, 45.31], [5.22, 9.28, 44.87], [0.93, 9.26, 44.86], [4.21, 3.27, 44.07], [1.94, 3.25, 44.07], [1.21, 5.37, 43.63], [5.23, 5.51, 43.53], [4.49, 10.07, 42.86], [1.96, 10.22, 42.77], [1.18, 1.8, 42.48], [5.2, 1.67, 42.34], [1.92, 6.33, 41.35], [4.46, 6.2, 41.22], [5.23, 8.59, 40.93], [1.21, 8.74, 40.84], [1.95, 2.49, 40.17], [4.49, 2.64, 40.07], [5.22, 4.76, 39.63], [0.93, 4.73, 39.62], [4.21, 9.55, 38.83], [1.94, 9.53, 38.83], [1.21, 0.84, 38.38], [5.23, 0.98, 38.29], [4.49, 5.55, 37.62], [1.96, 5.7, 37.53], [1.18, 8.09, 37.23], [5.2, 7.95, 37.1], [1.88, 1.5, 36.01], [4.43, 2.02, 36.13], [5.3, 4.41, 35.5], [1.25, 4.0, 35.69], [1.9, 8.68, 34.86], [4.34, 9.15, 35.07], [4.99, 0.52, 34.62], [0.76, 0.11, 34.16], [4.06, 5.34, 33.39], [1.88, 4.81, 33.69], [0.71, 6.77, 33.62], [5.7, 9.05, 33.03], [4.34, 0.93, 32.52], [1.88, 1.1, 32.0], [0.99, 3.46, 32.05], [5.1, 3.25, 32.56]], "relaxed_positions_A": [[0.82, 2.45, 6.92], [2.46, 3.73, 7.19], [0.82, 5.27, 7.9], [2.45, 0.95, 8.13], [0.81, 10.53, 8.14], [2.46, 6.61, 8.77], [2.46, 3.0, 9.17], [0.82, 7.79, 9.35], [0.82, 4.03, 9.99], [2.45, 0.34, 10.22], [0.81, 9.83, 10.09], [2.46, 5.62, 10.61], [0.82, 7.1, 11.55], [2.46, 8.49, 11.58], [0.82, 3.07, 11.83], [2.46, 1.53, 11.93], [0.82, 0.2, 12.75], [2.46, 4.4, 13.1], [0.82, 5.71, 13.15], [2.46, 9.47, 13.48], [2.46, 2.44, 14.1], [0.82, 8.37, 14.2], [0.82, 1.35, 14.83], [2.46, 5.1, 15.16], [0.82, 6.42, 15.2], [2.46, 10.62, 15.55], [0.82, 9.22, 16.41], [2.46, 7.73, 16.46], [0.82, 2.32, 16.72], [2.46, 3.81, 16.77], [0.82, 5.21, 17.63], [2.46, 1.01, 17.99], [0.82, 10.51, 18.03], [2.46, 6.75, 18.36], [2.46, 2.96, 18.98], [0.82, 7.85, 19.08], [0.82, 4.06, 19.71], [2.46, 0.3, 20.04], [0.82, 9.8, 20.08], [2.46, 5.6, 20.43], [0.82, 7.0, 21.29], [2.46, 8.49, 21.35], [0.82, 3.09, 21.6], [2.46, 1.6, 21.66], [0.82, 0.2, 22.51], [2.46, 4.4, 22.87], [0.82, 5.71, 22.91], [2.46, 9.47, 23.24], [2.46, 2.44, 23.87], [0.82, 8.37, 23.96], [0.82, 1.35, 24.59], [2.46, 5.1, 24.92], [0.82, 6.42, 24.96], [2.46, 10.62, 25.32], [0.82, 9.25, 26.15], [2.47, 7.74, 26.21], [0.83, 2.32, 26.48], [2.45, 3.75, 26.5], [0.83, 5.2, 27.42], [2.42, 1.03, 27.91], [0.8, 10.52, 27.79], [2.48, 6.77, 28.08], [2.45, 3.02, 28.74], [0.86, 7.82, 28.86], [0.81, 4.14, 29.41], [2.36, 0.28, 29.96], [0.74, 9.81, 29.79], [2.52, 5.65, 30.09], [1.01, 7.04, 30.99], [2.56, 8.34, 31.17], [4.1, 2.45, 6.92], [5.74, 3.73, 7.19], [4.1, 5.27, 7.9], [5.73, 0.95, 8.13], [4.09, 10.53, 8.14], [5.74, 6.61, 8.77], [5.74, 3.0, 9.17], [4.1, 7.79, 9.35], [4.1, 4.03, 9.99], [5.73, 0.34, 10.22], [4.09, 9.83, 10.09], [5.74, 5.62, 10.61], [4.1, 7.1, 11.55], [5.74, 8.49, 11.58], [4.1, 3.07, 11.83], [5.74, 1.53, 11.93], [4.1, 0.2, 12.75], [5.74, 4.4, 13.1], [4.1, 5.71, 13.15], [5.74, 9.47, 13.48], [5.74, 2.44, 14.1], [4.1, 8.37, 14.2], [4.1, 1.35, 14.83], [5.74, 5.1, 15.16], [4.1, 6.42, 15.2], [5.74, 10.62, 15.55], [4.1, 9.22, 16.41], [5.74, 7.73, 16.46], [4.1, 2.32, 16.72], [5.74, 3.81, 16.77], [4.1, 5.21, 17.63], [5.74, 1.01, 17.99], [4.1, 10.51, 18.03], [5.74, 6.75, 18.36], [5.74, 2.96, 18.98], [4.1, 7.85, 19.08], [4.1, 4.06, 19.71], [5.74, 0.3, 20.04], [4.1, 9.8, 20.08], [5.74, 5.6, 20.43], [4.1, 7.0, 21.29], [5.74, 8.49, 21.35], [4.1, 3.09, 21.6], [5.74, 1.6, 21.66], [4.1, 0.2, 22.51], [5.74, 4.4, 22.87], [4.1, 5.71, 22.91], [5.74, 9.47, 23.24], [5.74, 2.44, 23.87], [4.1, 8.37, 23.96], [4.1, 1.35, 24.59], [5.74, 5.1, 24.92], [4.1, 6.42, 24.96], [5.74, 10.62, 25.32], [4.1, 9.25, 26.19], [5.74, 7.74, 26.22], [4.1, 2.32, 26.49], [5.76, 3.74, 26.5], [4.11, 5.18, 27.42], [5.7, 0.99, 27.89], [4.02, 10.52, 27.85], [5.79, 6.77, 28.1], [5.76, 3.01, 28.73], [4.13, 7.85, 28.85], [4.12, 4.17, 29.28], [5.72, 0.25, 29.82], [4.07, 9.85, 29.92], [5.72, 5.59, 30.06], [4.15, 6.96, 30.89], [5.79, 8.43, 31.05], [2.24, 9.46, 56.51], [4.53, 8.78, 57.08], [5.46, 0.02, 56.13], [1.16, 0.86, 56.65], [2.17, 5.37, 55.24], [4.54, 5.33, 55.88], [5.18, 7.45, 55.4], [0.94, 7.5, 55.4], [4.18, 1.5, 54.57], [1.91, 1.41, 54.63], [1.16, 3.5, 54.01], [5.21, 3.75, 54.05], [4.5, 8.27, 53.35], [1.96, 8.46, 53.27], [1.18, 0.02, 52.94], [5.19, 10.7, 52.87], [1.94, 4.57, 51.84], [4.48, 4.44, 51.72], [5.26, 6.83, 51.42], [1.23, 6.98, 51.33], [1.98, 0.73, 50.66], [4.51, 0.87, 50.56], [5.24, 2.99, 50.12], [0.96, 2.97, 50.11], [4.24, 7.79, 49.32], [1.96, 7.77, 49.32], [1.23, 9.89, 48.88], [5.26, 10.03, 48.78], [4.51, 3.78, 48.11], [1.98, 3.93, 48.02], [1.2, 6.32, 47.73], [5.22, 6.19, 47.59], [1.94, 0.04, 46.6], [4.48, 10.72, 46.47], [5.26, 2.3, 46.18], [1.23, 2.45, 46.09], [1.98, 7.01, 45.42], [4.51, 7.16, 45.32], [5.24, 9.28, 44.88], [0.96, 9.25, 44.87], [4.24, 3.26, 44.08], [1.96, 3.24, 44.08], [1.23, 5.36, 43.63], [5.26, 5.5, 43.54], [4.51, 10.07, 42.87], [1.98, 10.22, 42.78], [1.2, 1.8, 42.48], [5.22, 1.66, 42.35], [1.94, 6.33, 41.36], [4.48, 6.2, 41.23], [5.26, 8.59, 40.94], [1.23, 8.74, 40.84], [1.98, 2.49, 40.18], [4.51, 2.63, 40.08], [5.24, 4.75, 39.63], [0.96, 4.73, 39.63], [4.24, 9.55, 38.84], [1.96, 9.53, 38.84], [1.23, 0.84, 38.39], [5.26, 0.98, 38.29], [4.51, 5.54, 37.62], [1.98, 5.69, 37.53], [1.2, 8.08, 37.24], [5.22, 7.95, 37.1], [1.9, 1.51, 36.0], [4.44, 2.01, 36.13], [5.31, 4.4, 35.49], [1.25, 4.0, 35.72], [1.88, 8.69, 34.83], [4.33, 9.19, 35.13], [5.03, 0.52, 34.6], [0.77, 0.11, 34.16], [4.07, 5.35, 33.39], [1.89, 4.8, 33.7], [0.7, 6.76, 33.63], [5.55, 8.92, 33.05], [4.35, 0.91, 32.51], [1.89, 1.12, 31.99], [0.98, 3.47, 32.06], [5.07, 3.26, 32.53]], "largest_force_eV_per_A": 0.025}, "notes_on_the_results": {"warnings": ["Zr₃N₄'s bare levels, and so the dipole, are those of its partly filled plane, and may be far from a real surface's. So may the line-up, where the crystals hardly bond.", "The joined cell has rearranged, moving an atom of Cd in AgCd₂GaS₄ by 1.7 Å, and another search could end elsewhere."]}, "run_times": ["structure search with the learned potential PET-MAD and D3 (220 atoms): 615 s on 16 vCPUs (AMD EPYC).", "r²SCAN+rVV10 potentials and edges of a bulk crystal in our DFT code, 2 runs (16 to 28 atoms): 6 to 10 s each on 16 vCPUs (AMD EPYC).", "HSE06 band edges of a bulk crystal in our DFT code (28 atoms): 8 s on 60 vCPUs (Intel Xeon).", "HSE06 band edges of a bulk crystal in our DFT code (16 atoms): 14 s on 16 vCPUs (AMD EPYC).", "r²SCAN+rVV10 relaxation of a slab in our DFT code, 7 runs (80 to 220 atoms): 72 to 2,100 s each on 16 vCPUs (AMD EPYC, Intel Xeon).", "r²SCAN+rVV10 single point of a slab in our DFT code, 7 runs (80 to 220 atoms): 68 to 552 s each on 16 vCPUs (AMD EPYC, Intel Xeon)."]}